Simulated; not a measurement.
{"series": "Adsorption of Ti(NMe2)4 on monoclinic ZrO₂(-111)", "what_changes": "how the surface is ended", "about": "These values are gathered from the members' own records, and the series may have further members that aren't given here. A pair of members is compared in the methods that have both. The methods disagree on it if two put it in opposite orders, each by more than any stated margin, and it's otherwise too close to tell if one is within that margin. Signs are counted likewise. A percentage is null where the mean size is within the margin. Agreement between methods doesn't show that they're right.", "quantities": [{"quantity": "adsorption energy, in eV", "methods_and_checks": ["Plane-wave PAW DFT, with one adsorbate in a periodic slab's cell. A learned potential proposed the poses, r²SCAN+rVV10 relaxed the best, and the other functionals took its lowest structure, which they relaxed again on metals and left as it was elsewhere, so another form may be lower in them. Each value is for the lowest structure found in which the adsorbate stays whole, counted from the clean slab and the free adsorbate, and is negative for binding. A member that reacted in every start, or in effect in its lowest structure, is missing. Reactions weren't searched for and no barrier was calculated, so a member with no remark on a lower product may be only metastable too. Members can also differ in their cell, as each one's coverage shows, and unlike surfaces in their slab's thickness and in how fully they're ended."], "members": [{"member": "bare monoclinic ZrO₂(-111)", "note": "0.8 per nm²; Ti bonded to the surface's O at 2.06 Å; its class is unchecked against measurements", "r²SCAN+rVV10": -3.02, "rev-vdW-DF2": -2.41, "RPBE-D3": -2.36, "HSE06-D3": -3.22, "ωB97M-V": -3.3}, {"member": "fluorinated monoclinic ZrO₂(-111), with 18.0 F per nm²", "note": "0.8 per nm²; N bonded to the surface's Zr at 2.29 Å, with 2 Zr–O and 3 Zr–F bonds of the slab opened; counted from a metastable form of the clean slab; its class is unchecked against measurements", "r²SCAN+rVV10": -1.93, "rev-vdW-DF2": -1.45, "RPBE-D3": -1.42, "HSE06-D3": -1.87, "ωB97M-V": -1.96}, {"member": "hydroxylated monoclinic ZrO₂(-111), with 4.5 bridging OH per nm²", "note": "0.8 per nm²; Ti bonded to the surface's O at 2.07 Å, hydrogen-bonded, with 1 Ti–N bond much stretched, with 1 Zr–O bond of the slab opened; its class is unchecked against measurements; its own record has a doubt", "r²SCAN+rVV10": -1.87, "rev-vdW-DF2": -1.3, "RPBE-D3": -1.42, "HSE06-D3": -1.98, "ωB97M-V": -1.97}], "agreement": {"margin": 0.05, "all methods": {"on_each_member's_sign": {"agree": 3, "disagree": 0}, "on_each_pair's_order": {"agree": 2, "disagree": 1}}, "rev-vdW-DF2 against r²SCAN+rVV10": {"on_each_member's_sign": {"agree": 3, "disagree": 0}, "on_each_pair's_order": {"agree": 3, "disagree": 0}, "mean_difference": 0.553, "mean_absolute_difference_as_percent_of_the_mean_size": 24.3, "mean_absolute_difference_in_changes_between_members_as_percent_of_their_mean_size": 11.3}, "RPBE-D3 against r²SCAN+rVV10": {"on_each_member's_sign": {"agree": 3, "disagree": 0}, "on_each_pair's_order": {"agree": 2, "disagree": 0, "too_close_to_tell": 1}, "mean_difference": 0.54, "mean_absolute_difference_as_percent_of_the_mean_size": 23.8, "mean_absolute_difference_in_changes_between_members_as_percent_of_their_mean_size": 18.3}, "HSE06-D3 against r²SCAN+rVV10": {"on_each_member's_sign": {"agree": 3, "disagree": 0}, "on_each_pair's_order": {"agree": 2, "disagree": 1}, "mean_difference": -0.0833, "mean_absolute_difference_as_percent_of_the_mean_size": 5.4, "mean_absolute_difference_in_changes_between_members_as_percent_of_their_mean_size": 22.6}, "ωB97M-V against r²SCAN+rVV10": {"on_each_member's_sign": {"agree": 3, "disagree": 0}, "on_each_pair's_order": {"agree": 2, "disagree": 0, "too_close_to_tell": 1}, "mean_difference": -0.137, "mean_absolute_difference_as_percent_of_the_mean_size": 6.0, "mean_absolute_difference_in_changes_between_members_as_percent_of_their_mean_size": 21.7}}}]}